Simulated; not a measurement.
{"series": "Cl in conducting nitrides, at vacancies", "what_changes": "the host", "about": "These values are gathered from the members' own records, and the series may have further members that aren't given here. A pair of members is compared in the methods that have both. The methods disagree on it if two put it in opposite orders, each by more than any stated margin, and it's otherwise too close to tell if one is within that margin. Signs are counted likewise. A percentage is null where the mean size is within the margin. Agreement between methods doesn't show that they're right.", "quantities": [{"quantity": "the static solution energy from the guest's element, with the removed atom going to its own pure element, in eV", "methods_and_checks": ["The guest's element is taken as Cl₂ gas. Calculated in VASP, in an ideal crystal, at r²SCAN's structures, which began from learned potentials' searches. The other methods are single points. We found no sound measurement for this sort of guest and host, so these values are unchecked."], "members": [{"member": "TiN (N site)", "note": "Its own record lists a doubt.", "r²SCAN": 4.47, "r²SCAN+rVV10": 4.49, "PBEsol": 4.31, "RPBE": 4.06}, {"member": "TiN (Ti site)", "note": "Its own record lists a doubt.", "r²SCAN": 8.84, "r²SCAN+rVV10": 8.8, "PBEsol": 9.18, "RPBE": 8.79}, {"member": "Ti₂AlN (Al site)", "r²SCAN": 1.53, "r²SCAN+rVV10": 1.39, "PBEsol": 1.24, "RPBE": 1.74}, {"member": "Ti₂AlN (N site)", "r²SCAN": 4.47, "r²SCAN+rVV10": 4.43, "PBEsol": 4.33, "RPBE": 4.31}, {"member": "Ti₂AlN (Ti site)", "note": "That vacancy isn't a plain one: with the guest a host atom takes another element's site.", "r²SCAN": 3.04, "r²SCAN+rVV10": 2.91, "PBEsol": 2.77, "RPBE": 3.19}, {"member": "Ti₂N (N site)", "note": "This crystal has empty places, and in the lowest interstitial at least one of its atoms has left its own site, which may take a high barrier. The values assume that such an atom stays near, though it may go off altogether and leave the guest with a vacancy. By the quicker settings, the guest in the undisturbed crystal lies about 0.1 eV higher, and would have a higher solution energy, a stronger binding to vacancies and perhaps a lower barrier, by up to that much. Its own record lists a doubt.", "r²SCAN": 4.15, "r²SCAN+rVV10": 4.13, "PBEsol": 3.99, "RPBE": 4.0}, {"member": "Ti₂N (Ti site)", "note": "This crystal has empty places, and in the lowest interstitial at least one of its atoms has left its own site, which may take a high barrier. The values assume that such an atom stays near, though it may go off altogether and leave the guest with a vacancy. By the quicker settings, the guest in the undisturbed crystal lies about 0.1 eV higher, and would have a higher solution energy, a stronger binding to vacancies and perhaps a lower barrier, by up to that much. Its own record lists a doubt.", "r²SCAN": 2.87, "r²SCAN+rVV10": 2.78, "PBEsol": 2.94, "RPBE": 3.14}, {"member": "ordered TiAlN₂ (Al site)", "note": "That vacancy isn't a plain one: when alone a host atom takes another element's site, and with the guest a host atom takes another element's site. Its own record lists a doubt.", "r²SCAN": 6.87, "r²SCAN+rVV10": 6.77, "PBEsol": 6.86, "RPBE": 6.68}, {"member": "ordered TiAlN₂ (N site)", "note": "Its own record lists a doubt.", "r²SCAN": 5.26, "r²SCAN+rVV10": 5.23, "PBEsol": 4.81, "RPBE": 4.69}, {"member": "ordered TiAlN₂ (Ti site)", "note": "That vacancy isn't a plain one: when alone a host atom takes another element's site, and with the guest a host atom takes another element's site. Its own record lists a doubt.", "r²SCAN": 8.02, "r²SCAN+rVV10": 7.94, "PBEsol": 8.2, "RPBE": 7.9}, {"member": "ordered Ti₂CN (C site)", "note": "In the lowest interstitial at least one of the host's atoms has left its own site, which may take a high barrier. The values assume that such an atom stays near, though it may go off altogether and leave the guest with a vacancy. By the quicker settings, the guest in the undisturbed crystal lies about 4.2 eV higher, and would have a higher solution energy, a stronger binding to vacancies and perhaps a lower barrier, by up to that much. That vacancy isn't a plain one: when alone a host atom takes another element's site, and with the guest a host atom takes another element's site. Its own record lists a doubt.", "r²SCAN": 1.77, "r²SCAN+rVV10": 1.63, "PBEsol": 1.45, "RPBE": 1.96}, {"member": "ordered Ti₂CN (N site)", "note": "In the lowest interstitial at least one of the host's atoms has left its own site, which may take a high barrier. The values assume that such an atom stays near, though it may go off altogether and leave the guest with a vacancy. By the quicker settings, the guest in the undisturbed crystal lies about 4.2 eV higher, and would have a higher solution energy, a stronger binding to vacancies and perhaps a lower barrier, by up to that much. Its own record lists a doubt.", "r²SCAN": 3.44, "r²SCAN+rVV10": 3.43, "PBEsol": 3.33, "RPBE": 3.13}, {"member": "ordered Ti₂CN (Ti site)", "note": "In the lowest interstitial at least one of the host's atoms has left its own site, which may take a high barrier. The values assume that such an atom stays near, though it may go off altogether and leave the guest with a vacancy. By the quicker settings, the guest in the undisturbed crystal lies about 4.2 eV higher, and would have a higher solution energy, a stronger binding to vacancies and perhaps a lower barrier, by up to that much. That vacancy isn't a plain one: with the guest a host atom leaves its site. Its own record lists a doubt.", "r²SCAN": 6.59, "r²SCAN+rVV10": 6.56, "PBEsol": 6.23, "RPBE": 6.25}, {"member": "V₂N (N site)", "note": "This crystal has empty places, and in the lowest interstitial at least one of its atoms has left its own site, which may take a high barrier. The values assume that such an atom stays near, though it may go off altogether and leave the guest with a vacancy. By the quicker settings, the guest in the undisturbed crystal lies about 0.6 eV higher, and would have a higher solution energy, a stronger binding to vacancies and perhaps a lower barrier, by up to that much. N has 2 kinds of site, and its lowest vacancy found is on the Wyckoff site 2d with or without the guest. Its own record lists a doubt.", "r²SCAN": 5.41, "r²SCAN+rVV10": 5.4, "PBEsol": 5.28, "RPBE": 5.15}, {"member": "V₂N (V site)", "note": "This crystal has empty places, and in the lowest interstitial at least one of its atoms has left its own site, which may take a high barrier. The values assume that such an atom stays near, though it may go off altogether and leave the guest with a vacancy. By the quicker settings, the guest in the undisturbed crystal lies about 0.6 eV higher, and would have a higher solution energy, a stronger binding to vacancies and perhaps a lower barrier, by up to that much. That vacancy isn't a plain one: with the guest a host atom leaves its site. Its own record lists a doubt.", "r²SCAN": 3.5, "r²SCAN+rVV10": 3.38, "PBEsol": 3.32, "RPBE": 3.66}, {"member": "hexagonal VN (N site)", "note": "In the lowest interstitial at least one of the host's atoms has left its own site, which may take a high barrier. The values assume that such an atom stays near, though it may go off altogether and leave the guest with a vacancy. By the quicker settings, the guest in the undisturbed crystal lies about 4.6 eV higher, and would have a higher solution energy, a stronger binding to vacancies and perhaps a lower barrier, by up to that much. Its own record lists a doubt.", "r²SCAN": 4.2, "r²SCAN+rVV10": 4.19, "PBEsol": 4.03, "RPBE": 3.98}, {"member": "hexagonal VN (V site)", "note": "In the lowest interstitial at least one of the host's atoms has left its own site, which may take a high barrier. The values assume that such an atom stays near, though it may go off altogether and leave the guest with a vacancy. By the quicker settings, the guest in the undisturbed crystal lies about 4.6 eV higher, and would have a higher solution energy, a stronger binding to vacancies and perhaps a lower barrier, by up to that much. Its own record lists a doubt.", "r²SCAN": 9.64, "r²SCAN+rVV10": 9.55, "PBEsol": 9.03, "RPBE": 9.12}, {"member": "ZrN (N site)", "note": "Its own record lists a doubt.", "r²SCAN": 4.28, "r²SCAN+rVV10": 4.25, "PBEsol": 4.08, "RPBE": 4.02}, {"member": "ZrN (Zr site)", "note": "Its own record lists a doubt.", "r²SCAN": 5.54, "r²SCAN+rVV10": 5.52, "PBEsol": 6.41, "RPBE": 5.92}, {"member": "Nb₂N (N site)", "note": "This crystal has empty places, and in the lowest interstitial at least one of its atoms has left its own site, which may take a high barrier. The values assume that such an atom stays near, though it may go off altogether and leave the guest with a vacancy. By the quicker settings, the guest in the undisturbed crystal lies about 0.3 eV higher, and would have a higher solution energy, a stronger binding to vacancies and perhaps a lower barrier, by up to that much. N has 2 kinds of site, and its lowest vacancy found is on the Wyckoff site 2d with or without the guest. Its own record lists a doubt.", "r²SCAN": 5.07, "r²SCAN+rVV10": 5.05, "PBEsol": 5.0, "RPBE": 4.94}, {"member": "Nb₂N (Nb site)", "note": "This crystal has empty places, and in the lowest interstitial at least one of its atoms has left its own site, which may take a high barrier. The values assume that such an atom stays near, though it may go off altogether and leave the guest with a vacancy. By the quicker settings, the guest in the undisturbed crystal lies about 0.3 eV higher, and would have a higher solution energy, a stronger binding to vacancies and perhaps a lower barrier, by up to that much. Its own record lists a doubt.", "r²SCAN": 2.8, "r²SCAN+rVV10": 2.71, "PBEsol": 3.0, "RPBE": 3.22}, {"member": "Nb₄N₃ (N site)", "note": "N has 2 kinds of site, and its lowest vacancy found is on the Wyckoff site 4d alone, and on the site 2a with the guest, so the binding energy includes that move.", "r²SCAN": 4.13, "r²SCAN+rVV10": 4.13, "PBEsol": 4.19, "RPBE": 4.02}, {"member": "Nb₄N₃ (Nb site)", "note": "Nb has 2 kinds of site, and its lowest vacancy found is on the Wyckoff site 4e with or without the guest.", "r²SCAN": 1.37, "r²SCAN+rVV10": 1.36, "PBEsol": 1.87, "RPBE": 1.81}, {"member": "hexagonal NbN (N site)", "note": "Its own record lists a doubt.", "r²SCAN": 4.4, "r²SCAN+rVV10": 4.35, "PBEsol": 4.31, "RPBE": 4.26}, {"member": "hexagonal NbN (Nb site)", "note": "Its own record lists a doubt.", "r²SCAN": 6.86, "r²SCAN+rVV10": 6.76, "PBEsol": 6.43, "RPBE": 6.58}, {"member": "orthorhombic MoN (Mo site)", "note": "That vacancy isn't a plain one: with the guest a host atom leaves its site. Its own record lists a doubt.", "r²SCAN": 4.61, "r²SCAN+rVV10": 4.69, "PBEsol": 5.18, "RPBE": 4.77}, {"member": "orthorhombic MoN (N site)", "note": "Its own record lists a doubt.", "r²SCAN": 3.66, "r²SCAN+rVV10": 3.67, "PBEsol": 4.14, "RPBE": 3.82}, {"member": "HfN (Hf site)", "note": "Its own record lists a doubt.", "r²SCAN": 4.87, "r²SCAN+rVV10": 4.89, "PBEsol": 5.71, "RPBE": 5.05}, {"member": "HfN (N site)", "note": "Its own record lists a doubt.", "r²SCAN": 5.45, "r²SCAN+rVV10": 5.43, "PBEsol": 5.15, "RPBE": 5.11}, {"member": "Ta₂N (N site)", "note": "This crystal has empty places, and in the lowest interstitial at least one of its atoms has left its own site, which may take a high barrier. The values assume that such an atom stays near, though it may go off altogether and leave the guest with a vacancy. N has 2 kinds of site, and its lowest vacancy found is on the Wyckoff site 2d with or without the guest. Its own record lists a doubt.", "r²SCAN": 6.19, "r²SCAN+rVV10": 6.16, "PBEsol": 5.98, "RPBE": 5.95}, {"member": "Ta₂N (Ta site)", "note": "This crystal has empty places, and in the lowest interstitial at least one of its atoms has left its own site, which may take a high barrier. The values assume that such an atom stays near, though it may go off altogether and leave the guest with a vacancy. Its own record lists a doubt.", "r²SCAN": 3.0, "r²SCAN+rVV10": 2.92, "PBEsol": 3.12, "RPBE": 3.34}, {"member": "Ta₄N₅ (N site)", "note": "This crystal has empty places, and in the lowest interstitial at least one of its atoms has left its own site, which may take a high barrier. By the quicker settings, the guest in the undisturbed crystal lies about 0.8 eV higher, and would have a higher solution energy, a stronger binding to vacancies and perhaps a lower barrier, by up to that much. N has 2 kinds of site, and its lowest vacancy found is on the Wyckoff site 8h alone, and on the site 2b with the guest, so the binding energy includes that move. Its own record lists a doubt.", "r²SCAN": 3.19, "r²SCAN+rVV10": 3.22, "PBEsol": 3.5, "RPBE": 3.24}, {"member": "Ta₄N₅ (Ta site)", "note": "This crystal has empty places, and in the lowest interstitial at least one of its atoms has left its own site, which may take a high barrier. By the quicker settings, the guest in the undisturbed crystal lies about 0.8 eV higher, and would have a higher solution energy, a stronger binding to vacancies and perhaps a lower barrier, by up to that much. That vacancy isn't a plain one: with the guest a host atom leaves its site. Its own record lists a doubt.", "r²SCAN": 5.76, "r²SCAN+rVV10": 5.8, "PBEsol": 6.56, "RPBE": 6.02}, {"member": "Ta₅N₆ (N site)", "note": "This crystal has empty places, and in the lowest interstitial at least one of its atoms has left its own site, which may take a high barrier. By the quicker settings, the guest in the undisturbed crystal lies about 0.1 eV higher, and would have a higher solution energy, a stronger binding to vacancies and perhaps a lower barrier, by up to that much. Its own record lists a doubt.", "r²SCAN": 3.36, "r²SCAN+rVV10": 3.27, "PBEsol": 3.29, "RPBE": 3.32}, {"member": "Ta₅N₆ (Ta site)", "note": "This crystal has empty places, and in the lowest interstitial at least one of its atoms has left its own site, which may take a high barrier. By the quicker settings, the guest in the undisturbed crystal lies about 0.1 eV higher, and would have a higher solution energy, a stronger binding to vacancies and perhaps a lower barrier, by up to that much. Ta has 2 kinds of site, and its lowest vacancy found is on the Wyckoff site 4d with or without the guest. That vacancy isn't a plain one: with the guest a host atom leaves its site. Its own record lists a doubt.", "r²SCAN": 4.8, "r²SCAN+rVV10": 4.82, "PBEsol": 5.72, "RPBE": 5.05}, {"member": "ordered Ta₄N₃ (N site)", "note": "N has 2 kinds of site, and its lowest vacancy found is on the Wyckoff site 4d alone, and on the site 2a with the guest, so the binding energy includes that move.", "r²SCAN": 5.09, "r²SCAN+rVV10": 5.07, "PBEsol": 5.11, "RPBE": 4.96}, {"member": "ordered TiTaN₂ (N site)", "note": "Its own record lists a doubt.", "r²SCAN": 3.94, "r²SCAN+rVV10": 3.96, "PBEsol": 4.38, "RPBE": 3.98}, {"member": "ordered TiTaN₂ (Ta site)", "note": "That vacancy isn't a plain one: when alone a host atom takes another element's site, and with the guest a host atom takes another element's site. Its own record lists a doubt.", "r²SCAN": 4.09, "r²SCAN+rVV10": 4.04, "PBEsol": 5.25, "RPBE": 4.81}, {"member": "ordered TiTaN₂ (Ti site)", "note": "Its own record lists a doubt.", "r²SCAN": 5.85, "r²SCAN+rVV10": 5.8, "PBEsol": 6.85, "RPBE": 6.41}, {"member": "ε-TaN (N site)", "note": "Its own record lists a doubt.", "r²SCAN": 6.76, "r²SCAN+rVV10": 6.73, "PBEsol": 6.51, "RPBE": 6.42}, {"member": "ε-TaN (Ta site)", "note": "Ta has 2 kinds of site, and its lowest vacancy found is on the Wyckoff site 2d alone, and on the site 1a with the guest, so the binding energy includes that move. Its own record lists a doubt.", "r²SCAN": 6.15, "r²SCAN+rVV10": 6.07, "PBEsol": 5.79, "RPBE": 5.93}, {"member": "θ-TaN (N site)", "note": "Its own record lists a doubt.", "r²SCAN": 5.7, "r²SCAN+rVV10": 5.67, "PBEsol": 5.38, "RPBE": 5.47}, {"member": "θ-TaN (Ta site)", "note": "Its own record lists a doubt.", "r²SCAN": 7.09, "r²SCAN+rVV10": 7.0, "PBEsol": 6.61, "RPBE": 6.74}, {"member": "NbO-type WN (N site)", "note": "This crystal has empty places, and in the lowest interstitial at least one of its atoms has left its own site, which may take a high barrier. The values assume that such an atom stays near, though it may go off altogether and leave the guest with a vacancy. By the quicker settings, the guest in the undisturbed crystal lies about 5.0 eV higher, and would have a higher solution energy, a stronger binding to vacancies and perhaps a lower barrier, by up to that much. Its own record lists a doubt.", "r²SCAN": 2.96, "r²SCAN+rVV10": 2.95, "PBEsol": 2.94, "RPBE": 2.89}, {"member": "NbO-type WN (W site)", "note": "This crystal has empty places, and in the lowest interstitial at least one of its atoms has left its own site, which may take a high barrier. The values assume that such an atom stays near, though it may go off altogether and leave the guest with a vacancy. By the quicker settings, the guest in the undisturbed crystal lies about 5.0 eV higher, and would have a higher solution energy, a stronger binding to vacancies and perhaps a lower barrier, by up to that much. That vacancy isn't a plain one: with the guest a host atom leaves its site. Its own record lists a doubt.", "r²SCAN": 3.04, "r²SCAN+rVV10": 3.0, "PBEsol": 3.43, "RPBE": 3.42}], "agreement": {"margin": 0.03, "all methods": {"on_each_member's_sign": {"agree": 45, "disagree": 0}, "on_each_pair's_order": {"agree": 887, "disagree": 84, "too_close_to_tell": 19}}, "r²SCAN+rVV10 against r²SCAN": {"on_each_member's_sign": {"agree": 45, "disagree": 0}, "on_each_pair's_order": {"agree": 977, "disagree": 2, "too_close_to_tell": 11}, "mean_difference": -0.0396, "mean_absolute_difference_as_percent_of_the_mean_size": 1.1, "mean_absolute_difference_in_changes_between_members_as_percent_of_their_mean_size": 2.8}, "PBEsol against r²SCAN": {"on_each_member's_sign": {"agree": 45, "disagree": 0}, "on_each_pair's_order": {"agree": 901, "disagree": 74, "too_close_to_tell": 15}, "mean_difference": 0.0691, "mean_absolute_difference_as_percent_of_the_mean_size": 7.2, "mean_absolute_difference_in_changes_between_members_as_percent_of_their_mean_size": 24.0}, "RPBE against r²SCAN": {"on_each_member's_sign": {"agree": 45, "disagree": 0}, "on_each_pair's_order": {"agree": 930, "disagree": 41, "too_close_to_tell": 19}, "mean_difference": -0.0191, "mean_absolute_difference_as_percent_of_the_mean_size": 5.4, "mean_absolute_difference_in_changes_between_members_as_percent_of_their_mean_size": 16.7}}}, {"quantity": "the static binding energy of an interstitial guest to the vacancy, positive where they attract, in eV", "methods_and_checks": ["Calculated in VASP, in an ideal crystal, at r²SCAN's structures, which began from learned potentials' searches. The other methods are single points. We found no sound measurement for this sort of guest and host, so these values are unchecked."], "members": [{"member": "TiN (N site)", "note": "Its own record lists a doubt.", "r²SCAN": 7.02, "r²SCAN+rVV10": 7.15, "PBEsol": 6.71, "RPBE": 6.25}, {"member": "TiN (Ti site)", "note": "Its own record lists a doubt.", "r²SCAN": 2.65, "r²SCAN+rVV10": 2.83, "PBEsol": 2.68, "RPBE": 2.21}, {"member": "Ti₂AlN (Al site)", "r²SCAN": 3.72, "r²SCAN+rVV10": 3.79, "PBEsol": 3.74, "RPBE": 3.56}, {"member": "Ti₂AlN (N site)", "r²SCAN": 2.46, "r²SCAN+rVV10": 2.51, "PBEsol": 2.54, "RPBE": 2.14}, {"member": "Ti₂AlN (Ti site)", "note": "That vacancy isn't a plain one: with the guest a host atom takes another element's site.", "r²SCAN": 2.55, "r²SCAN+rVV10": 2.65, "PBEsol": 2.84, "RPBE": 2.4}, {"member": "Ti₂N (N site)", "note": "This crystal has empty places, and in the lowest interstitial at least one of its atoms has left its own site, which may take a high barrier. The values assume that such an atom stays near, though it may go off altogether and leave the guest with a vacancy. By the quicker settings, the guest in the undisturbed crystal lies about 0.1 eV higher, and would have a higher solution energy, a stronger binding to vacancies and perhaps a lower barrier, by up to that much. Its own record lists a doubt.", "r²SCAN": 1.91, "r²SCAN+rVV10": 1.92, "PBEsol": 2.01, "RPBE": 1.86}, {"member": "Ti₂N (Ti site)", "note": "This crystal has empty places, and in the lowest interstitial at least one of its atoms has left its own site, which may take a high barrier. The values assume that such an atom stays near, though it may go off altogether and leave the guest with a vacancy. By the quicker settings, the guest in the undisturbed crystal lies about 0.1 eV higher, and would have a higher solution energy, a stronger binding to vacancies and perhaps a lower barrier, by up to that much. Its own record lists a doubt.", "r²SCAN": 2.53, "r²SCAN+rVV10": 2.58, "PBEsol": 2.41, "RPBE": 2.43}, {"member": "ordered TiAlN₂ (Al site)", "note": "That vacancy isn't a plain one: when alone a host atom takes another element's site, and with the guest a host atom takes another element's site. Its own record lists a doubt.", "r²SCAN+rVV10": 1.73, "PBEsol": 1.71, "RPBE": 1.34}, {"member": "ordered TiAlN₂ (N site)", "note": "Its own record lists a doubt.", "r²SCAN": 6.42, "r²SCAN+rVV10": 6.5, "PBEsol": 6.05, "RPBE": 5.67}, {"member": "ordered TiAlN₂ (Ti site)", "note": "That vacancy isn't a plain one: when alone a host atom takes another element's site, and with the guest a host atom takes another element's site. Its own record lists a doubt.", "r²SCAN+rVV10": 1.82, "PBEsol": 1.8, "RPBE": 1.41}, {"member": "ordered Ti₂CN (C site)", "note": "In the lowest interstitial at least one of the host's atoms has left its own site, which may take a high barrier. The values assume that such an atom stays near, though it may go off altogether and leave the guest with a vacancy. By the quicker settings, the guest in the undisturbed crystal lies about 4.2 eV higher, and would have a higher solution energy, a stronger binding to vacancies and perhaps a lower barrier, by up to that much. That vacancy isn't a plain one: when alone a host atom takes another element's site, and with the guest a host atom takes another element's site. Its own record lists a doubt.", "r²SCAN": 6.12, "r²SCAN+rVV10": 6.23, "PBEsol": 5.41, "RPBE": 5.25}, {"member": "ordered Ti₂CN (N site)", "note": "In the lowest interstitial at least one of the host's atoms has left its own site, which may take a high barrier. The values assume that such an atom stays near, though it may go off altogether and leave the guest with a vacancy. By the quicker settings, the guest in the undisturbed crystal lies about 4.2 eV higher, and would have a higher solution energy, a stronger binding to vacancies and perhaps a lower barrier, by up to that much. Its own record lists a doubt.", "r²SCAN": 6.18, "r²SCAN+rVV10": 6.29, "PBEsol": 5.47, "RPBE": 5.3}, {"member": "ordered Ti₂CN (Ti site)", "note": "In the lowest interstitial at least one of the host's atoms has left its own site, which may take a high barrier. The values assume that such an atom stays near, though it may go off altogether and leave the guest with a vacancy. By the quicker settings, the guest in the undisturbed crystal lies about 4.2 eV higher, and would have a higher solution energy, a stronger binding to vacancies and perhaps a lower barrier, by up to that much. That vacancy isn't a plain one: with the guest a host atom leaves its site. Its own record lists a doubt.", "r²SCAN": 5.62, "r²SCAN+rVV10": 5.74, "PBEsol": 5.77, "RPBE": 5.36}, {"member": "V₂N (N site)", "note": "This crystal has empty places, and in the lowest interstitial at least one of its atoms has left its own site, which may take a high barrier. The values assume that such an atom stays near, though it may go off altogether and leave the guest with a vacancy. By the quicker settings, the guest in the undisturbed crystal lies about 0.6 eV higher, and would have a higher solution energy, a stronger binding to vacancies and perhaps a lower barrier, by up to that much. N has 2 kinds of site, and its lowest vacancy found is on the Wyckoff site 2d with or without the guest. Its own record lists a doubt.", "r²SCAN": 2.34, "r²SCAN+rVV10": 2.35, "PBEsol": 2.21, "RPBE": 2.1}, {"member": "V₂N (V site)", "note": "This crystal has empty places, and in the lowest interstitial at least one of its atoms has left its own site, which may take a high barrier. The values assume that such an atom stays near, though it may go off altogether and leave the guest with a vacancy. By the quicker settings, the guest in the undisturbed crystal lies about 0.6 eV higher, and would have a higher solution energy, a stronger binding to vacancies and perhaps a lower barrier, by up to that much. That vacancy isn't a plain one: with the guest a host atom leaves its site. Its own record lists a doubt.", "r²SCAN": 3.33, "r²SCAN+rVV10": 3.43, "PBEsol": 3.39, "RPBE": 3.22}, {"member": "hexagonal VN (N site)", "note": "In the lowest interstitial at least one of the host's atoms has left its own site, which may take a high barrier. The values assume that such an atom stays near, though it may go off altogether and leave the guest with a vacancy. By the quicker settings, the guest in the undisturbed crystal lies about 4.6 eV higher, and would have a higher solution energy, a stronger binding to vacancies and perhaps a lower barrier, by up to that much. Its own record lists a doubt.", "r²SCAN": 8.23, "r²SCAN+rVV10": 8.44, "PBEsol": 8.13, "RPBE": 7.37}, {"member": "hexagonal VN (V site)", "note": "In the lowest interstitial at least one of the host's atoms has left its own site, which may take a high barrier. The values assume that such an atom stays near, though it may go off altogether and leave the guest with a vacancy. By the quicker settings, the guest in the undisturbed crystal lies about 4.6 eV higher, and would have a higher solution energy, a stronger binding to vacancies and perhaps a lower barrier, by up to that much. Its own record lists a doubt.", "r²SCAN": 3.56, "r²SCAN+rVV10": 3.81, "PBEsol": 4.02, "RPBE": 3.29}, {"member": "ZrN (N site)", "note": "Its own record lists a doubt.", "r²SCAN": 5.62, "r²SCAN+rVV10": 5.72, "PBEsol": 5.91, "RPBE": 5.28}, {"member": "ZrN (Zr site)", "note": "Its own record lists a doubt.", "r²SCAN": 3.47, "r²SCAN+rVV10": 3.64, "PBEsol": 3.6, "RPBE": 3.14}, {"member": "Nb₂N (N site)", "note": "This crystal has empty places, and in the lowest interstitial at least one of its atoms has left its own site, which may take a high barrier. The values assume that such an atom stays near, though it may go off altogether and leave the guest with a vacancy. By the quicker settings, the guest in the undisturbed crystal lies about 0.3 eV higher, and would have a higher solution energy, a stronger binding to vacancies and perhaps a lower barrier, by up to that much. N has 2 kinds of site, and its lowest vacancy found is on the Wyckoff site 2d with or without the guest. Its own record lists a doubt.", "r²SCAN": 2.29, "r²SCAN+rVV10": 2.3, "PBEsol": 2.21, "RPBE": 2.17}, {"member": "Nb₂N (Nb site)", "note": "This crystal has empty places, and in the lowest interstitial at least one of its atoms has left its own site, which may take a high barrier. The values assume that such an atom stays near, though it may go off altogether and leave the guest with a vacancy. By the quicker settings, the guest in the undisturbed crystal lies about 0.3 eV higher, and would have a higher solution energy, a stronger binding to vacancies and perhaps a lower barrier, by up to that much. Its own record lists a doubt.", "r²SCAN": 3.79, "r²SCAN+rVV10": 3.88, "PBEsol": 3.59, "RPBE": 3.61}, {"member": "Nb₄N₃ (N site)", "note": "N has 2 kinds of site, and its lowest vacancy found is on the Wyckoff site 4d alone, and on the site 2a with the guest, so the binding energy includes that move.", "r²SCAN": 0.83, "r²SCAN+rVV10": 0.85, "PBEsol": 0.91, "RPBE": 0.83}, {"member": "Nb₄N₃ (Nb site)", "note": "Nb has 2 kinds of site, and its lowest vacancy found is on the Wyckoff site 4e with or without the guest.", "r²SCAN": 2.77, "r²SCAN+rVV10": 2.84, "PBEsol": 2.67, "RPBE": 2.58}, {"member": "hexagonal NbN (N site)", "note": "Its own record lists a doubt.", "r²SCAN": 8.29, "r²SCAN+rVV10": 8.45, "PBEsol": 8.17, "RPBE": 7.55}, {"member": "hexagonal NbN (Nb site)", "note": "Its own record lists a doubt.", "r²SCAN": 4.87, "r²SCAN+rVV10": 5.09, "PBEsol": 5.06, "RPBE": 4.54}, {"member": "orthorhombic MoN (Mo site)", "note": "That vacancy isn't a plain one: with the guest a host atom leaves its site. Its own record lists a doubt.", "r²SCAN+rVV10": 2.17, "PBEsol": 2.06, "RPBE": 1.91}, {"member": "orthorhombic MoN (N site)", "note": "Its own record lists a doubt.", "r²SCAN": 4.21, "r²SCAN+rVV10": 4.34, "PBEsol": 4.03, "RPBE": 3.62}, {"member": "HfN (Hf site)", "note": "Its own record lists a doubt.", "r²SCAN": 3.95, "r²SCAN+rVV10": 4.15, "PBEsol": 4.12, "RPBE": 3.63}, {"member": "HfN (N site)", "note": "Its own record lists a doubt.", "r²SCAN": 5.37, "r²SCAN+rVV10": 5.52, "PBEsol": 5.84, "RPBE": 4.97}, {"member": "Ta₂N (N site)", "note": "This crystal has empty places, and in the lowest interstitial at least one of its atoms has left its own site, which may take a high barrier. The values assume that such an atom stays near, though it may go off altogether and leave the guest with a vacancy. N has 2 kinds of site, and its lowest vacancy found is on the Wyckoff site 2d with or without the guest. Its own record lists a doubt.", "r²SCAN": 2.49, "r²SCAN+rVV10": 2.5, "PBEsol": 2.39, "RPBE": 2.31}, {"member": "Ta₂N (Ta site)", "note": "This crystal has empty places, and in the lowest interstitial at least one of its atoms has left its own site, which may take a high barrier. The values assume that such an atom stays near, though it may go off altogether and leave the guest with a vacancy. Its own record lists a doubt.", "r²SCAN": 4.79, "r²SCAN+rVV10": 4.88, "PBEsol": 4.53, "RPBE": 4.54}, {"member": "Ta₄N₅ (N site)", "note": "This crystal has empty places, and in the lowest interstitial at least one of its atoms has left its own site, which may take a high barrier. By the quicker settings, the guest in the undisturbed crystal lies about 0.8 eV higher, and would have a higher solution energy, a stronger binding to vacancies and perhaps a lower barrier, by up to that much. N has 2 kinds of site, and its lowest vacancy found is on the Wyckoff site 8h alone, and on the site 2b with the guest, so the binding energy includes that move. Its own record lists a doubt.", "r²SCAN": 4.36, "r²SCAN+rVV10": 4.23, "PBEsol": 4.21, "RPBE": 4.29}, {"member": "Ta₄N₅ (Ta site)", "note": "This crystal has empty places, and in the lowest interstitial at least one of its atoms has left its own site, which may take a high barrier. By the quicker settings, the guest in the undisturbed crystal lies about 0.8 eV higher, and would have a higher solution energy, a stronger binding to vacancies and perhaps a lower barrier, by up to that much. That vacancy isn't a plain one: with the guest a host atom leaves its site. Its own record lists a doubt.", "r²SCAN": 0.91, "r²SCAN+rVV10": 0.83, "PBEsol": 1.23, "RPBE": 1.23}, {"member": "Ta₅N₆ (N site)", "note": "This crystal has empty places, and in the lowest interstitial at least one of its atoms has left its own site, which may take a high barrier. By the quicker settings, the guest in the undisturbed crystal lies about 0.1 eV higher, and would have a higher solution energy, a stronger binding to vacancies and perhaps a lower barrier, by up to that much. Its own record lists a doubt.", "r²SCAN": 4.27, "r²SCAN+rVV10": 4.36, "PBEsol": 4.76, "RPBE": 4.16}, {"member": "Ta₅N₆ (Ta site)", "note": "This crystal has empty places, and in the lowest interstitial at least one of its atoms has left its own site, which may take a high barrier. By the quicker settings, the guest in the undisturbed crystal lies about 0.1 eV higher, and would have a higher solution energy, a stronger binding to vacancies and perhaps a lower barrier, by up to that much. Ta has 2 kinds of site, and its lowest vacancy found is on the Wyckoff site 4d with or without the guest. That vacancy isn't a plain one: with the guest a host atom leaves its site. Its own record lists a doubt.", "r²SCAN": 0.1, "r²SCAN+rVV10": 0.1, "PBEsol": 0.35, "RPBE": 0.24}, {"member": "ordered Ta₄N₃ (N site)", "note": "N has 2 kinds of site, and its lowest vacancy found is on the Wyckoff site 4d alone, and on the site 2a with the guest, so the binding energy includes that move.", "r²SCAN": 0.74, "r²SCAN+rVV10": 0.75, "PBEsol": 0.68, "RPBE": 0.67}, {"member": "ordered TiTaN₂ (N site)", "note": "Its own record lists a doubt.", "r²SCAN": 4.82, "r²SCAN+rVV10": 4.97, "PBEsol": 5.93, "RPBE": 5.01}, {"member": "ordered TiTaN₂ (Ta site)", "note": "That vacancy isn't a plain one: when alone a host atom takes another element's site, and with the guest a host atom takes another element's site. Its own record lists a doubt.", "r²SCAN+rVV10": 2.37, "PBEsol": 3.07, "RPBE": 2.24}, {"member": "ordered TiTaN₂ (Ti site)", "note": "Its own record lists a doubt.", "r²SCAN+rVV10": 2.35, "PBEsol": 2.86, "RPBE": 2.09}, {"member": "ε-TaN (N site)", "note": "Its own record lists a doubt.", "r²SCAN": 3.6, "r²SCAN+rVV10": 3.63, "PBEsol": 3.5, "RPBE": 3.26}, {"member": "ε-TaN (Ta site)", "note": "Ta has 2 kinds of site, and its lowest vacancy found is on the Wyckoff site 2d alone, and on the site 1a with the guest, so the binding energy includes that move. Its own record lists a doubt.", "r²SCAN+rVV10": 3.79, "PBEsol": 3.88, "RPBE": 3.35}, {"member": "θ-TaN (N site)", "note": "Its own record lists a doubt.", "r²SCAN": 8.56, "r²SCAN+rVV10": 8.71, "PBEsol": 8.55, "RPBE": 7.83}, {"member": "θ-TaN (Ta site)", "note": "Its own record lists a doubt.", "r²SCAN": 5.71, "r²SCAN+rVV10": 5.91, "PBEsol": 5.99, "RPBE": 5.41}, {"member": "NbO-type WN (N site)", "note": "This crystal has empty places, and in the lowest interstitial at least one of its atoms has left its own site, which may take a high barrier. The values assume that such an atom stays near, though it may go off altogether and leave the guest with a vacancy. By the quicker settings, the guest in the undisturbed crystal lies about 5.0 eV higher, and would have a higher solution energy, a stronger binding to vacancies and perhaps a lower barrier, by up to that much. Its own record lists a doubt.", "r²SCAN": 3.1, "r²SCAN+rVV10": 3.15, "PBEsol": 3.26, "RPBE": 3.16}, {"member": "NbO-type WN (W site)", "note": "This crystal has empty places, and in the lowest interstitial at least one of its atoms has left its own site, which may take a high barrier. The values assume that such an atom stays near, though it may go off altogether and leave the guest with a vacancy. By the quicker settings, the guest in the undisturbed crystal lies about 5.0 eV higher, and would have a higher solution energy, a stronger binding to vacancies and perhaps a lower barrier, by up to that much. That vacancy isn't a plain one: with the guest a host atom leaves its site. Its own record lists a doubt.", "r²SCAN": 4.04, "r²SCAN+rVV10": 4.1, "PBEsol": 4.09, "RPBE": 3.9}]}]}